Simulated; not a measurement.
{"formula": "Lu(IO3)F2", "space_group": "C2", "property": "effective masses", "method": {"name": "r²SCAN without spin–orbit coupling or phonons, as the bare bands' conductivity masses, averaged over each edge's carriers at 300 K", "program": "The DFT code and BoltzTraP2 26.3.1", "known_error": "In our tests against HSE06 with spin–orbit coupling, r²SCAN's mean masses were 8% off for the electrons of 12 semiconductors and 13% off for the holes of nine, which were mostly too light."}, "notes": ["A carrier's mass is the harmonic mean over directions.", "The distance to the next band is the least at one k-point, among the states within 0.1 eV of the edge.", "Spin–orbit coupling on its heavy atoms can change the masses markedly.", "r²SCAN puts lutetium's filled 4f level too high, so it may form the valence top here or mix into it, where a real crystal's doesn't.", "Coordinates of k are in the reciprocal axes of the conventional cell.", "The remaining notes are on the crystal's structure and ground state.", "The gap in r²SCAN is typically 20 to 30% too narrow, by our tests.", "With spin–orbit coupling a gap in r²SCAN is usually too narrow, so it needn't be nearer the real one than the gap without."], "values": {"electron_mass_mₑ": 2.2, "electron_masses_by_direction_mₑ": {"normal to the bc plane": 1.4, "along c": 2.5, "along b": 3.7}, "electron_density_of_states_mass_mₑ": 2.2, "effective_density_of_conduction_states_at_300_K_per_cm3": 8.3e+19, "conduction_bottom_at": "zone-boundary point k = (1, 0, −0.5)", "distance_to_the_next_conduction_band_eV": 0.43, "hole_mass_mₑ": 2.3, "hole_masses_by_direction_mₑ": {"at 27° from [101]": 1.1, "along b": 2.8, "at 13° from [10−1]": 25}, "hole_density_of_states_mass_mₑ": 4.1, "effective_density_of_valence_states_at_300_K_per_cm3": 2.1e+20, "valence_top_at": "Γ", "distance_to_the_next_valence_band_eV": 0.34}, "structure": {"cell": {"a": 12.259, "b": 5.258, "c": 5.794, "beta": 101.26}, "sites": [["Lu", "4c", 0.1128, 0, 0.3415], ["I", "4c", 0.1325, 0.462, 0.8621], ["O", "4c", 0.0821, 0.1832, 0.6838], ["O", "4c", 0.1043, 0.3691, 0.1456], ["O", "4c", 0.2208, 0.8762, 0.0862], ["F", "2a", 0, 0.868, 0], ["F", "2b", 0, 0.7564, 0.5], ["F", "4c", 0.22, 0.6936, 0.5346]], "relaxed_in": "r²SCAN", "starting_structure": "a guess, made by putting other elements into another crystal's structure, and relaxing or resizing it with learned potentials"}, "ground_state": {"method": "r²SCAN", "program": "dft", "energy_above_hull_meV_per_atom": 3, "magnetic_order": "none"}, "run_times": {"this_property": ["r²SCAN single point with band energies, 5 runs (14 atoms, 50 k-points): from 13 s (bands at 82 k-points) to 37 s (bands at 320 k-points) on 16 vCPUs (Intel Xeon), summing to 2.5 min.", "BoltzTraP2, band interpolation and Boltzmann transport (14 atoms, 5 bands, 606 irreducible k-points): 10 s on 4 vCPUs (AMD EPYC).", "Together these used 40 vCPU-minutes."]}}